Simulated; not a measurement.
{"reaction": "ScBr3 + Zn(C2H5)2 → Sc(C2H5)Br2 + Zn(C2H5)Br", "what": "Exchange of ligands in the gas: Br on Sc changes places with C2H5 on the Zn of Zn(C2H5)2.", "about": "One reaction of two uncharged molecules in the gas. The first is a precursor for atomic layer or chemical vapour deposition, a fragment of one or the product of its earlier exchanges, and the other a co-reactant, etchant, by-product or radical that it may meet. Such reactions run where doses overlap, and are only analogues of those on a surface. The reaction was listed by rule, so the same pair may react faster in another way, and its molecules may never have been made. Each is taken as a monomer, though some, such as BH3 and many of Al's, dimerise. Formulas show which atoms are joined, and no multiple bonds.", "method": {"program": "PySCF 2.15.1, in Gaussian basis sets with density fitting. Elements beyond Kr have scalar-relativistic core potentials, and lighter ones no relativity.", "search": "The learned potential OrbMol-v2 searched each molecule's shapes, conformers and spins. It sought the path from random guesses with the bonds half made, and by drawing the free molecules together, and followed each saddle down on both sides. Isomers of one complex are taken to interconvert freely.", "structures": "The lowest few forms of each molecule and the lowest path's saddles were relaxed in ωB97X-D3(BJ), in def2-TZVP with def2-SVP on C and H. So were that path's intermediates, and the reactants' complex and the deepest one where the potential binds them by over 34 kJ/mol, in one whole spin. That functional also gave the harmonic vibrations (by finite differences), the dipoles, the Mayer bond orders and the Hirshfeld charges, whose free atoms are spherical, spin-restricted Hartree–Fock ones.", "energies": "Single points on those structures in def2-TZVPD, with no counterpoise correction. ωB97M-V is the main method, and each molecule has the spin that is lowest in it. Open shells are unrestricted, and so is a singlet saddle, pair's complex or molecule with a partly filled d shell, where ωB97X-D3(BJ) finds that lower. Those states were tested for stability only in that functional, from which the others start. The d⁰ molecules of Cr, Ru and Os were tested too, unless a doubt says otherwise, but are taken as open shells only where all four functionals prefer that by 8 kJ/mol or more, since exact exchange favours it. Other singlet molecules are restricted and untested. r²SCAN has no exact exchange, and usually puts barriers too low. Spin–orbit coupling is left out, but for the levels of free O, OH and halogen atoms, which are from separate first-order PBE0 runs in our DFT code.", "CCSD(T)": "On restricted Hartree–Fock orbitals with a frozen core, in def2-TZVPP, plus MP2's change on going to def2-QZVPP. It isn't extrapolated to a complete basis. Transition metals' outer s and p shells, and the d shells of Ga to Br and In to I, are correlated in these valence bases with no counterpoise correction, which overbinds their saddles and complexes (by up to 26 kJ/mol, or 39%, in a few tests in MP2).", "thermal_terms": "Ideal gases at 1 bar, of rigid rotors with unscaled harmonic vibrations, each in one conformer. The entropy of modes under about 100 cm⁻¹ is damped by Grimme's formula. All the methods share these terms.", "rates": "Transition-state theory from the free reactants over each saddle, with Eckart's tunnelling. That is in series with their meeting, as hard spheres 5 Å across, and with the products' parting, by detailed balance with such a meeting (or for a single product, with its falling apart at kT/h). They're forward rates, in the limit of high pressure, with any complex in a steady state. An error of 10 kJ/mol changes one eightfold at 300 °C. The shared entropies' error can be tenfold too, and isn't in the spread."}, "known_errors": ["Against measurements on small molecules, ωB97M-V missed three of our five marks. Its reaction enthalpies are off by 7 kJ/mol on average (8%) in 27 cases with no transition metal, which passed, and by 20 (24%) in 14 with one, which missed. Its 16 rates of abstraction are off threefold on average, which passed. Its 12 other rates are off twentyfold, and their changes between like cases by 106%, which missed. The worst are its only two of transition metals: Ti(NMe2)4 with NH3 is ten million times too slow, for no known reason, and Fe(CO)4 with H2, which changes spin, 20,000 times too fast. Its 20 activation energies are off by 7 kJ/mol (42%), which missed. In that order CCSD(T), which lacks that Ti case, is off by 6%, 16%, elevenfold, eightfold and 21%. Four more cases have no calculated rate. Nearly all the rates are of silanes and germanes, and none is of Mo, W, Ru, Rh or Ir, nor of an exchange between centres, a silylation, an addition to an oxo or a transfer of O.", "In 47 random cases with a rate, most of them small, a separate search from other random starts gave one over ten times higher in 1 (2%), by 300,000 times, and over ten times lower in 2.", "DFT refines only the potential's lowest saddle for a stage, unless that fails. "], "molecules": {"ScBr3": {"spin": "singlet", "reacting_bonds": ["Sc–Br 2.41 Å, order 1.12"], "charges_e": ["Sc +0.59"], "dipole_D": 0.01, "symmetry_number": 6}, "Zn(C2H5)2": {"spin": "singlet", "reacting_bonds": ["Zn–C 1.96 Å, order 0.97"], "charges_e": ["Zn +0.48"], "dipole_D": 0.13, "symmetry_number": 2}, "Sc(C2H5)Br2": {"spin": "singlet", "reacting_bonds": ["Sc–C 2.11 Å, order 1.02"], "charges_e": ["Sc +0.55"], "dipole_D": 3.17, "symmetry_number": 1}, "Zn(C2H5)Br": {"spin": "singlet", "reacting_bonds": ["Zn–Br 2.24 Å, order 1.04"], "charges_e": ["Zn +0.48"], "dipole_D": 2.51, "symmetry_number": 1}}, "reaction_enthalpy_at_298_K_kJ_mol": {"ωB97M-V": 14.6, "PW6B95-D3(BJ)": 16.7, "PBE0-D3(BJ)": 16.4, "r²SCAN-D4": 18.8, "CCSD(T)": 23.8, "range": "9.2 kJ/mol, 51% of their mean size", "signs": "agree"}, "of_which_zero_point_kJ_mol": -3.0, "reaction_entropy_at_298_K_J_mol_K": 10.9, "ωB97M-V_reaction_free_energy_at_1_bar_kJ_mol": {"100 °C": 10.5, "200 °C": 9.2, "300 °C": 7.9, "400 °C": 6.6}, "paths": [{"whole_spin": "singlet", "tries": 88, "path": "The lowest found. A lower one may exist.", "stages": [{"no_barrier": "On the potential the free products can fall together into the reactants' complex with no barrier. ωB97X-D3(BJ) single points at 26 places on that approach, from +2 to -195 kJ/mol over those molecules in their lowest spins, show none over 4 kJ/mol, though one between two of them wouldn't show, and that functional and basis tend to bind more than ωB97M-V does."}], "lowest_complexes_found": [{"what": "an intermediate with both the old and the new bonds, off the path that was found", "enthalpy_over_the_free_reactants_at_298_K_kJ_mol": {"ωB97M-V": -129.3, "PW6B95-D3(BJ)": -136.7, "PBE0-D3(BJ)": -132.2, "r²SCAN-D4": -130.3, "range": "7.4 kJ/mol, 6% of their mean size", "signs": "agree"}, "entropy_at_298_K_J_mol_K": -185.3, "parting": ["Sc–Br 2.49 Å, order 0.89", "Zn–C 2.16 Å, order 0.51"], "forming": ["Sc–C 2.22 Å, order 0.62", "Zn–Br 2.71 Å, order 0.28"], "other_bonds_between_the_two": ["Sc–Zn 2.74 Å, order 0.12", "Sc–C 2.67 Å, order 0.17", "Br–Zn 2.75 Å, order 0.24"], "charge_on_the_first_reactants_atoms_e": -0.18}]}], "rates": {"no_saddle": "The methods enter only by the reaction's free energy, so their agreement says nothing of the rate's error.", "°C": [100, 200, 300, 400], "log10_rate_constant_cm3_per_molecule_and_s": {"ωB97M-V": [-11.1, -10.7, -10.4, -10.1], "PW6B95-D3(BJ)": [-11.4, -10.9, -10.5, -10.3], "PBE0-D3(BJ)": [-11.4, -10.8, -10.5, -10.3], "r²SCAN-D4": [-11.7, -11.1, -10.7, -10.4], "CCSD(T)": [-12.4, -11.6, -11.1, -10.8], "range": [1.3, 0.9, 0.7, 0.7]}, "ωB97M-V_log10_chance_per_collision": [-1.5, -1.1, -0.8, -0.7], "ωB97M-V_limited_at_300_°C_by": "the products' parting, so this is only a ceiling, and the need to line up can make the real rate far lower"}, "run_times": ["search over shapes, conformers and spins, with the learned potential OrbMol-v2, 4 runs (4 to 15 atoms): 17 to 30 s each on 4 vCPUs (AMD EPYC, Intel Xeon).", "ωB97X-D3(BJ) relaxations and vibrations, and single points in four functionals, in PySCF, 3 runs (4 to 15 atoms): 132 to 379 s each on 8 vCPUs (AMD EPYC).", "ωB97X-D3(BJ) relaxations and vibrations, and single points in four functionals, in PySCF (9 atoms): 320 s on 4 vCPUs (AMD EPYC).", "search for a reaction's path, with the learned potential OrbMol-v2 (19 atoms): 345 s on 16 vCPUs (Intel Xeon).", "ωB97X-D3(BJ) single points along a path, in PySCF (19 atoms): 878 s on 16 vCPUs (AMD EPYC).", "ωB97X-D3(BJ) relaxation of a complex, its vibrations, and single points in four functionals, in PySCF (19 atoms): 3,433 s on 16 vCPUs (AMD EPYC).", "CCSD(T) in a triple-zeta basis, and MP2 in that and a quadruple-zeta one, in PySCF (4 atoms): 346 s on 8 vCPUs (AMD EPYC).", "CCSD(T) in a triple-zeta basis, and MP2 in that and a quadruple-zeta one, in PySCF, 3 runs (9 to 15 atoms): 474 to 1,568 s each on 16 vCPUs (AMD EPYC, Intel Xeon)."]}